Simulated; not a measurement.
{"formula": "Ca3CuIn3Si2", "space_group": "P-62m", "property": "orbital make-up of the electronic states", "method": {"name": "r²SCAN, with Löwdin's projections of the states", "program": "our DFT code", "known_error": "In our tests on 61 crystals, our DFT code and VASP agreed within 0.05 eV on a centre and 1 point on a share nine times in ten, but another choice of orbitals often changes a share by 10 to 60% of itself, and typically moves a centre by 0.1 eV, or by 0.3 for an early metal's d and 0.7 for a metal's p."}, "notes": ["Our DFT code projects the states on free atoms' orbitals, made orthogonal by Löwdin's method, and our own script averages over energy, so counts and shares are approximate.", "A shell's centre is the mean energy of the middle 80% of its filled states, over all its element's atoms, and its marks are the means around their 10% and 90% points. Its count includes its share of the bonds, so a formally empty shell has one too.", "Energies are from the Fermi level, and states are counted down to −12 eV, or −17 for In 5s, In 5p and Si 3p. A shell may have gaps between its marks, so its centre is a mean and needn't be a level. Weight in a distant band can pull a mark far out, and the centre too.", "Densities of states are of both spins, and are converged to about 5%, except beside narrow peaks and in dips. Those at the Fermi level are averaged over about 0.1 eV, so beside a steep edge they take in its tail.", "The rest of the states lies in shells that aren't named, such as most elements' outer s, or in no orbital, as between the atoms. Most metals' empty p shells aren't projected on, so their neighbours' counts and shares take in part of that weight.", "The empty d shell of Ca is projected on for the shares, and not for the counts.", "The d shell of Ca is wide enough to take in part of the neighbours' states, so its weight at the Fermi level can be too high.", "These states are calculated without spin–orbit coupling, which would split In 5p."], "values": {"filled_shells": {"Cu 3d": {"electrons_per_atom": 9.7, "centre_eV": -3.17, "lower_mark_eV": -3.6, "upper_mark_eV": -2.7}, "In 5s": {"electrons_per_atom": 1.3, "centre_eV": -5.86, "lower_mark_eV": -8.9, "upper_mark_eV": -1.6}, "In 5p": {"electrons_per_atom": 2.5, "centre_eV": -3.04, "lower_mark_eV": -7.5, "upper_mark_eV": -0.7}, "Si 3p": {"electrons_per_atom": 3.5, "centre_eV": -2.29, "lower_mark_eV": -5.4, "upper_mark_eV": -0.8}}, "states_at_the_fermi_level_per_eV_per_atom": 0.19, "mean_states_per_eV_per_atom_in_ranges_from_the_fermi_level": {"−1.5 to 0 eV": 0.44, "−0.3 to 0 eV": 0.22, "0 to 0.3 eV": 0.2, "0 to 1.5 eV": 0.33}, "shares_at_the_fermi_level_percent": {"In 5p": 28, "Ca 3d": 22, "Si 3p": 21, "In 5s": 14, "Cu 3d": 4, "the rest": 11}, "states_at_the_fermi_level_per_eV_per_atom_of_its_element": {"Ca 3d": 0.13, "Cu 3d": 0.073, "In 5s": 0.079, "In 5p": 0.16, "Si 3p": 0.18}}, "structure": {"cell": {"a": 7.273, "c": 4.406}, "sites": [["Ca", "3f", 0.4159, 0, 0], ["Cu", "1a", 0, 0, 0], ["In", "3g", 0.7538, 0, 0.5], ["Si", "2d", "1/3", "2/3", 0.5]], "relaxed_in": "r²SCAN", "starting_structure": "a guess, made by putting other elements into a known structure and scaling its cell"}, "ground_state": {"method": "r²SCAN", "program": "our DFT code", "energy_above_hull_meV_per_atom": 94, "magnetic_order": "none"}, "notes_on_the_results": {"notes": ["Within 1.5 eV of the Fermi level the density of states, per eV and atom and averaged over about 0.1 eV, is highest (0.74) at −1.05 eV. Within 1.5 eV of the Fermi level it is lowest (0.19) at +0.10 eV."]}, "run_times": {"this_property": ["Our DFT code, r²SCAN single point with density of states, 2 runs (9 atoms, 288 k-points, 1,815-point k-mesh for the density of states): 21 to 23 s each on 16 vCPUs (AMD EPYC).", "Of these, the runs added for the analysis of the shells (methods run: r²SCAN) used 5.6 vCPU-minutes.", "Of these, the runs added for the analysis of the Fermi level (methods run: r²SCAN) used 6.1 vCPU-minutes.", "A calculation may also rest on runs that weren't added for it."]}}